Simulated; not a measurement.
{"series": "The size of Os on a site of Ga in crystals with a gap, at the charge +2", "what_changes": "the host", "about": "These values are gathered from the members' own records, and the series may have further members that aren't given here. A pair of members is compared in the methods that have both. The methods disagree on it if two put it in opposite orders, each by more than any stated margin, and it's otherwise too close to tell if one is within that margin. Signs are counted likewise. A percentage is null where the mean size is within the margin. Agreement between methods doesn't show that they're right.", "quantities": [{"quantity": "the relaxation volume with the Fermi level tied to the conduction band's edge, in Å³", "methods_and_checks": ["Plane-wave PAW DFT, from supercells' stresses, with each method on its own lattice. Against measurements, and as a share of their mean size, HSE06 missed the volumes of 12 dopants in Si, Ge, GaAs and diamond by 20% on average, the pressure shifts of 16 levels in Si, Ge, GaAs and InP by 19%, and the traceless dipoles of 6 defects in Si and diamond by 26%, with every clear sign right. Most of those levels' shifts are largely the band's own. No other host was checked, and so no oxide or nitride."], "members": [{"member": "crystalline InGaZnO4 with Ga and Zn ordered", "HSE06": 17.6, "DD-r²SCAN": 17.3, "r²SCAN": 17.0}, {"member": "wurtzite GaN", "HSE06": 17.3, "DD-r²SCAN": 17.1, "r²SCAN": 17.1, "HSEsol": 16.6}, {"member": "β-Ga2O3", "HSE06": 18.7, "DD-r²SCAN": 18.3, "r²SCAN": 18.2}], "agreement": {"margin": 0.7, "all methods": {"on_each_member's_sign": {"agree": 3, "disagree": 0}, "on_each_pair's_order": {"agree": 2, "disagree": 0, "too_close_to_tell": 1}}, "DD-r²SCAN against HSE06": {"on_each_member's_sign": {"agree": 3, "disagree": 0}, "on_each_pair's_order": {"agree": 2, "disagree": 0, "too_close_to_tell": 1}, "mean_difference": -0.3, "mean_absolute_difference_as_percent_of_the_mean_size": 1.7, "mean_absolute_difference_in_changes_between_members_as_percent_of_their_mean_size": 14.3}, "r²SCAN against HSE06": {"on_each_member's_sign": {"agree": 3, "disagree": 0}, "on_each_pair's_order": {"agree": 2, "disagree": 0, "too_close_to_tell": 1}, "mean_difference": -0.433, "mean_absolute_difference_as_percent_of_the_mean_size": 2.4, "mean_absolute_difference_in_changes_between_members_as_percent_of_their_mean_size": 28.6}}}]}